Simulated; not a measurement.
{"material": "P4/nmm SnO(001) on Amm2 SrNb₆O₁₆(010)", "family": "junctions of semiconductors and insulators", "design": {"substrate": "SrNb6O16", "film": "SnO", "fit": 1}, "method": "One abrupt interface between two stoichiometric slabs in vacuum, at 0 K, with the film strained to the substrate. Indices are on the axes of each space group's standard setting. Each crystal was relaxed beforehand in r²SCAN+rVV10 in VASP. The learned potential PET-MAD ranked its faces and endings, and with D3 chose the arrangement, and but for magnetic metals and some other magnets set the film's thinning and inner displacements and each slab's far face, which DFT holds as they are. r²SCAN+rVV10 in our DFT code (PAW, 480 eV, dipole correction) relaxed up to 6 Å on each side of the interface, and the same atoms of each slab alone, for up to three pairs of endings. The values are those of the pair with the highest work of separation less the cost of its two cuts, which is the potential's less what the bare slabs gain in DFT. Band edges are those of the unstrained bulk crystals in HSE06, plus any spin–orbit shift from r²SCAN in VASP, lined up by the atoms' potentials in each slab's middle, and followed to the interface along any field there.", "check_against_measurements": {"summary": "The valence offsets were compared with published measurements on 103 pairs, whatever face was measured, and the conduction offsets on 40, many of them derived from measured gaps. They were 0.91 and 0.93 eV off (root mean square). Half of the valence offsets were within 0.38 eV, but 19 missed by over 1 eV, and the worst by 3.9 eV. Sorted afterwards, those with a face that is said to be made neutral by a partly filled plane, or with a warning of a field, did no better than predicting no change, and those with a gap of over 6 eV were about 1.2 eV off. The work and the dipole are unchecked. About a fifth of the library was added after this comparison: most of its magnets, ordered alloys and semimetals, every crystal of over 24 atoms, and those with Pr, Nd or a noble gas.", "properties": {"valence offset": {"bar": "missed, with a mean error in a change of 0.92 eV, against a bar of 0.35 and 1.76 for predicting no change", "least_change_taken_as_resolved": "0.95 eV"}, "conduction offset": {"bar": "missed, with a mean error in a change of 0.70 eV, against a bar of 0.35 and 1.42 for predicting no change", "least_change_taken_as_resolved": "0.95 eV"}}}, "warnings": ["Nothing tests how far the two crystals would react in time, or whether this interface could be grown. Other faces, endings or oxygen contents can give very different values."], "caution": "Some of these results are doubtful; see the notes after them.", "substrate": {"formula": "SrNb6O16", "space_group": "Amm2", "lattice_lengths_A": [3.858, 10.317, 14.805], "face": "(010)", "cells_in_the_ending": 1, "outer_planes_before_relaxing": "O₂, Nb₂O₃ at 0.6 Å, Nb₂O₃ at 1.9 Å, O₃ at 2.5 Å (the cut goes through a plane of O₃, and leaves it partly filled, with O₂)", "on_the_relaxed_bare_face": "each element's outermost atom lies at a depth of 0.0 Å for O, 0.8 Å for Nb and 4.2 Å for Sr", "hse06_gap_eV": 3.14, "r2scan_rvv10_gap_without_spin_orbit_coupling_eV": 2.19, "spin_orbit_coupling_included": true, "bare_ionisation_energy_eV": 8.37, "bare_electron_affinity_eV": 5.23}, "film": {"formula": "SnO", "space_group": "P4/nmm", "lattice_lengths_A": [3.797, 3.797, 4.771], "face": "(001)", "cells_in_the_ending": 1, "outer_planes_before_relaxing": "Sn, O₂ at 1.2 Å, Sn at 2.3 Å", "on_the_relaxed_bare_face": "each element's outermost atom lies at a depth of 0.0 Å for Sn and 1.1 Å for O", "note": "The lattice lengths are the unstrained crystal's, and the bare levels the strained film's.", "hse06_gap_eV": 0.24, "r2scan_rvv10_gap_without_spin_orbit_coupling_eV": -0.01, "spin_orbit_coupling_included": true, "bare_ionisation_energy_eV": 4.37, "bare_electron_affinity_eV": 4.13}, "fit": "4 cells of SnO(001) on 1 of SrNb₆O₁₆(010), with [100] along [100], in 57.1 Å² and 172 atoms; the film is strained by +1.6% and −2.5% in the plane and +0.8% along its normal", "values": {"valence_offset_eV": 2.72, "conduction_offset_eV": -0.18, "work_of_separation_J_per_m2": 0.54, "shortest_distance_across_A": 2.12, "interface_dipole_eV": -1.28, "alignment": "straddling (type I), with the lower conduction edge in SnO and the higher valence edge in SnO"}, "standard_errors": {"valence_offset_eV": 0.2, "conduction_offset_eV": 0.2, "interface_dipole_eV": 0.2}, "definitions": {"valence_offset_eV": "The film's valence edge less the substrate's.", "conduction_offset_eV": "The film's conduction edge less the substrate's.", "work_of_separation_J_per_m2": "The energy to part the interface into two relaxed slabs, with the film still strained.", "shortest_distance_across_A": "The shortest distance between an atom of the substrate and one of the film.", "interface_dipole_eV": "How far joining raises the film's levels against the substrate's, from where a common vacuum level puts them.", "standard_errors": "Rough allowances for tied endings, a field in a slab, charge in r²SCAN's bands or a semimetal's gap on the k-mesh. They aren't statistical, and leave out the method's own error."}, "search": ["the learned potential PET-MAD, with D3's dispersion, relaxed 32 placings of 2 pairs of endings, and has a work of separation of 0.53 J/m² for this one", "SrNb₆O₁₆ ends, before relaxing and in one cell of its face, in O₂, Nb₂O₃ at 0.6 Å, Nb₂O₃ at 1.9 Å, O₃ at 2.5 Å (the cut goes through a plane of O₃, and leaves it partly filled, with O₂)", "SnO ends, before relaxing and in one cell of its face, in Sn, O₂ at 1.2 Å, Sn at 2.3 Å"], "other_endings": ["in the same DFT with SrNb₆O₁₆ ending in O, SrNb₂O₄ at 1.3 Å, O₃ at 2.7 Å (the cut goes through a plane of O₃, and leaves it partly filled, with O), which ranks 0.26 J/m² behind: valence offset +2.73 eV, conduction offset −0.17 eV, dipole −0.47 eV and work of separation 0.30 J/m², with a bare ionisation energy of 7.58 eV for SrNb₆O₁₆ and Sn–O nearest across (its joined cell's furthest atom, of Sr, moved 0.58 Å)"], "bonding": "shortest distance across 2.12 Å (Sn–O, the film's atom first); contacts within 1.17 times their covalent radii and 0.7 Å of both atoms' shortest: Sn–O 1.8 per nm² at 2.12 Å, Sn–Nb 3.5 per nm² at 3.01 Å", "structure": {"cell_A": [[3.858, 0.0, 0.0], [0.0, 14.805, 0.0], [0.0, 0.0, 57.6]], "symbols": "O Sr Nb Nb O O O O O O O O Nb Nb O O O O Nb Nb O O O O Sr Nb Nb O O O O O O O O Nb Nb O O O O Nb Nb O O O O Sr Nb Nb O O O O O O O O Nb Nb O O O O Nb Nb O O O O Sr Nb Nb O O O O O O O O Nb Nb O O O O Nb Nb O O O Sn O O Sn Sn O O Sn Sn O O Sn Sn O O Sn Sn O O Sn Sn O O Sn Sn O O Sn Sn O O Sn Sn O O Sn Sn O O Sn Sn O O Sn Sn O O Sn Sn O O Sn Sn O O Sn Sn O O Sn Sn O O Sn Sn O O Sn Sn O O Sn Sn O O Sn Sn O O Sn", "substrate_atoms": 92, "positions_from_the_learned_potential_A": [[1.88, 4.42, 6.63], [3.81, 14.71, 8.51], [1.95, 2.94, 7.7], [1.77, 5.99, 8.0], [3.84, 2.37, 7.34], [3.8, 5.82, 7.83], [1.9, 7.83, 7.8], [1.89, 13.29, 8.13], [1.93, 4.09, 9.13], [1.89, 1.36, 9.02], [1.92, 10.43, 9.13], [3.83, 12.46, 9.8], [1.87, 12.25, 9.65], [2.07, 8.61, 9.63], [0.02, 8.45, 9.75], [1.9, 6.43, 9.92], [1.91, 14.03, 10.91], [3.81, 1.2, 10.81], [1.78, 1.2, 11.02], [2.03, 4.88, 11.19], [0.01, 5.12, 11.24], [1.94, 3.05, 11.58], [1.92, 8.69, 11.6], [1.92, 11.68, 11.71], [0.0, 7.4, 12.95], [1.93, 10.23, 12.95], [1.93, 13.39, 12.95], [0.0, 10.0, 12.95], [0.0, 13.27, 12.95], [1.93, 0.62, 12.95], [1.93, 5.73, 12.95], [1.93, 11.66, 14.23], [1.93, 8.65, 14.26], [1.93, 3.18, 14.46], [0.0, 5.34, 14.71], [1.93, 5.0, 14.82], [1.93, 1.25, 14.87], [0.0, 1.27, 14.87], [1.93, 13.99, 14.93], [1.93, 6.59, 16.12], [0.0, 8.67, 16.18], [1.93, 8.65, 16.18], [1.93, 12.4, 16.23], [0.0, 12.74, 16.33], [1.93, 10.58, 16.59], [1.93, 1.25, 16.79], [1.93, 4.26, 16.82], [0.0, 14.8, 18.1], [1.93, 2.82, 18.1], [1.93, 5.99, 18.1], [0.0, 2.59, 18.1], [0.0, 5.86, 18.1], [1.93, 8.02, 18.1], [1.93, 13.13, 18.1], [1.93, 4.26, 19.39], [1.93, 1.25, 19.42], [1.93, 10.58, 19.62], [0.0, 12.74, 19.87], [1.93, 12.4, 19.98], [1.93, 8.65, 20.03], [0.0, 8.67, 20.03], [1.93, 6.59, 20.09], [1.93, 13.99, 21.28], [0.0, 1.27, 21.33], [1.93, 1.25, 21.34], [1.93, 5.0, 21.39], [0.0, 5.34, 21.49], [1.93, 3.18, 21.81], [1.93, 8.76, 21.96], [1.93, 11.65, 22.01], [3.85, 7.43, 23.07], [1.89, 10.29, 23.27], [2.05, 13.54, 23.32], [3.86, 10.02, 23.46], [0.01, 13.3, 23.3], [1.93, 0.65, 23.33], [1.93, 5.85, 23.16], [1.94, 11.77, 24.57], [1.93, 8.46, 24.53], [1.92, 3.31, 25.34], [0.0, 5.37, 24.8], [1.93, 5.12, 25.01], [1.76, 1.3, 25.51], [3.81, 1.34, 25.21], [1.94, 14.01, 25.43], [1.94, 6.36, 26.42], [0.02, 8.35, 26.74], [1.9, 8.41, 26.38], [1.9, 12.28, 26.51], [0.05, 12.43, 26.86], [1.95, 10.33, 26.64], [1.79, 1.33, 27.34], [0.1, 5.6, 50.97], [0.1, 7.45, 49.76], [2.03, 5.6, 49.84], [2.03, 7.45, 48.65], [0.1, 5.59, 46.05], [0.1, 7.44, 44.85], [2.03, 5.59, 44.93], [2.03, 7.44, 43.73], [0.1, 5.59, 41.24], [0.1, 7.44, 40.05], [2.03, 5.59, 40.12], [2.03, 7.44, 38.92], [0.1, 5.59, 36.43], [0.1, 7.44, 35.24], [2.03, 5.59, 35.31], [2.03, 7.44, 34.11], [0.1, 5.47, 31.32], [0.09, 7.53, 30.4], [2.03, 5.65, 30.23], [2.03, 7.57, 29.33], [0.1, 1.9, 50.97], [0.1, 3.75, 49.76], [2.03, 1.89, 49.84], [2.03, 3.75, 48.65], [0.1, 1.89, 46.05], [0.1, 3.74, 44.85], [2.03, 1.89, 44.93], [2.03, 3.74, 43.73], [0.1, 1.89, 41.24], [0.1, 3.74, 40.05], [2.03, 1.89, 40.12], [2.03, 3.74, 38.92], [0.1, 1.89, 36.43], [0.1, 3.74, 35.24], [2.03, 1.89, 35.31], [2.03, 3.74, 34.11], [0.11, 1.79, 31.16], [0.11, 3.66, 30.05], [2.05, 1.73, 30.02], [2.03, 3.61, 28.83], [0.1, 13.0, 50.97], [0.1, 0.05, 49.76], [2.03, 13.0, 49.84], [2.03, 0.04, 48.65], [0.1, 13.0, 46.05], [0.1, 0.04, 44.85], [2.03, 12.99, 44.93], [2.03, 0.04, 43.73], [0.1, 13.0, 41.24], [0.1, 0.04, 40.05], [2.03, 12.99, 40.12], [2.03, 0.04, 38.92], [0.1, 13.0, 36.43], [0.1, 0.04, 35.24], [2.03, 12.99, 35.31], [2.03, 0.04, 34.11], [0.1, 13.17, 31.64], [0.11, 14.72, 30.0], [2.03, 13.02, 30.71], [2.02, 14.62, 28.91], [0.1, 9.3, 50.97], [0.1, 11.15, 49.76], [2.03, 9.3, 49.84], [2.03, 11.15, 48.65], [0.1, 9.29, 46.05], [0.1, 11.15, 44.85], [2.03, 9.29, 44.93], [2.03, 11.14, 43.73], [0.1, 9.29, 41.24], [0.1, 11.15, 40.05], [2.03, 9.29, 40.12], [2.03, 11.14, 38.92], [0.1, 9.29, 36.43], [0.1, 11.15, 35.24], [2.03, 9.29, 35.31], [2.03, 11.14, 34.11], [0.1, 9.34, 31.67], [0.09, 11.23, 30.52], [2.02, 9.41, 30.58], [2.03, 11.29, 29.49]], "relaxed_positions_A": [[1.88, 4.42, 6.63], [3.81, 14.71, 8.51], [1.95, 2.94, 7.7], [1.77, 5.99, 8.0], [3.84, 2.37, 7.34], [3.8, 5.82, 7.83], [1.9, 7.83, 7.8], [1.89, 13.29, 8.13], [1.93, 4.09, 9.13], [1.89, 1.36, 9.02], [1.92, 10.43, 9.13], [3.83, 12.46, 9.8], [1.87, 12.25, 9.65], [2.07, 8.61, 9.63], [0.02, 8.45, 9.75], [1.9, 6.43, 9.92], [1.91, 14.03, 10.91], [3.81, 1.2, 10.81], [1.78, 1.2, 11.02], [2.03, 4.88, 11.19], [0.01, 5.12, 11.24], [1.94, 3.05, 11.58], [1.92, 8.69, 11.6], [1.92, 11.68, 11.71], [0.0, 7.4, 12.95], [1.93, 10.23, 12.95], [1.93, 13.39, 12.95], [0.0, 10.0, 12.95], [0.0, 13.27, 12.95], [1.93, 0.62, 12.95], [1.93, 5.73, 12.95], [1.93, 11.66, 14.23], [1.93, 8.65, 14.26], [1.93, 3.18, 14.46], [0.0, 5.34, 14.71], [1.93, 5.0, 14.82], [1.93, 1.25, 14.87], [0.0, 1.27, 14.87], [1.93, 13.99, 14.93], [1.93, 6.59, 16.12], [0.0, 8.67, 16.18], [1.93, 8.65, 16.18], [1.93, 12.4, 16.23], [0.0, 12.74, 16.33], [1.93, 10.58, 16.59], [1.93, 1.25, 16.79], [1.93, 4.26, 16.82], [0.0, 14.8, 18.1], [1.93, 2.82, 18.1], [1.93, 5.99, 18.1], [0.0, 2.59, 18.1], [0.0, 5.86, 18.1], [1.93, 8.02, 18.1], [1.93, 13.13, 18.1], [1.93, 4.26, 19.39], [1.93, 1.25, 19.42], [1.93, 10.58, 19.62], [0.0, 12.74, 19.87], [1.93, 12.4, 19.98], [1.93, 8.65, 20.03], [0.0, 8.67, 20.03], [1.93, 6.59, 20.09], [1.93, 13.99, 21.28], [0.0, 1.27, 21.33], [1.93, 1.25, 21.34], [1.93, 5.0, 21.39], [0.0, 5.34, 21.49], [1.93, 3.18, 21.8], [1.93, 8.77, 21.94], [1.93, 11.66, 22.0], [3.85, 7.44, 23.08], [1.85, 10.29, 23.3], [2.06, 13.5, 23.32], [3.85, 10.03, 23.42], [0.02, 13.29, 23.3], [1.94, 0.64, 23.31], [1.93, 5.88, 23.12], [1.95, 11.74, 24.59], [1.92, 8.5, 24.5], [1.93, 3.32, 25.31], [0.01, 5.37, 24.73], [1.94, 5.14, 25.0], [1.8, 1.34, 25.4], [3.83, 1.34, 25.14], [1.94, 14.01, 25.4], [1.94, 6.34, 26.38], [0.01, 8.31, 26.71], [1.87, 8.45, 26.38], [1.85, 12.34, 26.53], [0.04, 12.43, 26.88], [1.94, 10.29, 26.66], [1.86, 1.3, 27.24], [0.06, 5.68, 50.82], [0.06, 7.53, 49.61], [1.99, 5.68, 49.69], [1.99, 7.53, 48.49], [0.06, 5.68, 45.89], [0.06, 7.53, 44.7], [1.99, 5.68, 44.77], [1.99, 7.53, 43.58], [0.06, 5.68, 41.09], [0.06, 7.53, 39.89], [1.99, 5.68, 39.96], [1.99, 7.53, 38.77], [0.06, 5.68, 36.28], [0.06, 7.53, 35.08], [1.99, 5.68, 35.15], [1.99, 7.53, 33.96], [0.06, 5.51, 31.29], [0.06, 7.58, 30.33], [1.99, 5.68, 30.18], [1.99, 7.59, 29.27], [0.06, 1.98, 50.82], [0.06, 3.83, 49.61], [1.99, 1.98, 49.69], [1.99, 3.83, 48.49], [0.06, 1.98, 45.89], [0.06, 3.83, 44.7], [1.99, 1.97, 44.77], [1.99, 3.83, 43.58], [0.06, 1.98, 41.09], [0.06, 3.83, 39.89], [1.99, 1.97, 39.96], [1.99, 3.83, 38.77], [0.06, 1.98, 36.28], [0.06, 3.83, 35.08], [1.99, 1.97, 35.15], [1.99, 3.83, 33.96], [0.06, 1.8, 31.05], [0.07, 3.71, 30.0], [2.0, 1.77, 29.94], [1.99, 3.67, 28.79], [0.06, 13.09, 50.82], [0.06, 0.13, 49.61], [1.99, 13.08, 49.69], [1.99, 0.13, 48.49], [0.06, 13.08, 45.89], [0.06, 0.13, 44.7], [1.99, 13.08, 44.77], [1.99, 0.12, 43.58], [0.06, 13.08, 41.09], [0.06, 0.13, 39.89], [1.99, 13.08, 39.96], [1.99, 0.12, 38.77], [0.06, 13.08, 36.28], [0.06, 0.13, 35.08], [1.99, 13.08, 35.15], [1.99, 0.12, 33.96], [0.06, 13.22, 31.54], [0.06, 14.76, 29.82], [1.99, 13.08, 30.61], [1.98, 14.65, 28.77], [0.06, 9.38, 50.82], [0.06, 11.24, 49.61], [1.99, 9.38, 49.69], [1.99, 11.23, 48.49], [0.06, 9.38, 45.89], [0.06, 11.23, 44.7], [1.99, 9.38, 44.77], [1.99, 11.23, 43.58], [0.06, 9.38, 41.09], [0.06, 11.23, 39.89], [1.99, 9.38, 39.96], [1.99, 11.23, 38.77], [0.06, 9.38, 36.28], [0.06, 11.23, 35.08], [1.99, 9.38, 35.15], [1.99, 11.23, 33.96], [0.06, 9.41, 31.56], [0.06, 11.29, 30.38], [1.99, 9.49, 30.44], [1.99, 11.38, 29.38]], "largest_force_eV_per_A": 0.057}, "notes_on_the_results": {"warnings": ["SrNb₆O₁₆'s bare levels, and so the dipole, are those of its partly filled plane, and may be far from a real surface's. So may the line-up, where the crystals hardly bond.", "r²SCAN all but closes SnO's gap, so its edges are less sure.", "In r²SCAN's narrower gaps the two crystals' bands overlap, so charge that passes between them may make the offsets too small."]}, "run_times": ["structure search with the learned potential PET-MAD and D3 (172 atoms): 757 s on 16 vCPUs (AMD EPYC).", "r²SCAN+rVV10 potentials and edges of a bulk crystal in our DFT code, 2 runs (4 to 23 atoms): 7 to 10 s each on 16 vCPUs (AMD EPYC, Intel Xeon).", "HSE06 band edges of a bulk crystal in our DFT code (23 atoms): 8 s on 60 vCPUs (AMD EPYC).", "HSE06 band edges of a bulk crystal in our DFT code (4 atoms): 8 s on 16 vCPUs (AMD EPYC).", "r²SCAN+rVV10 relaxation of a slab in our DFT code, 5 runs (80 to 172 atoms): 61 to 1,867 s each on 16 vCPUs (AMD EPYC, Intel Xeon).", "r²SCAN+rVV10 single point of a slab in our DFT code, 5 runs (80 to 172 atoms): 43 to 555 s each on 16 vCPUs (AMD EPYC, Intel Xeon)."]}